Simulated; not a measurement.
{"formula": "Pt(PO4)(OH)", "space_group": "P-1", "property": "orbital make-up of the electronic states", "method": {"name": "r²SCAN, with Löwdin's projections of the states", "program": "our DFT code", "known_error": "In our tests on 61 crystals, our DFT code and VASP agreed within 0.05 eV on a centre and 1 point on a share nine times in ten, but another choice of orbitals often changes a share by 10 to 60% of itself, and typically moves a centre by 0.1 eV, or by 0.3 for an early metal's d and 0.7 for a metal's p."}, "notes": ["Our DFT code projects the states on free atoms' orbitals, made orthogonal by Löwdin's method, and our own script averages over energy, so counts and shares are approximate.", "A shell's centre is the mean energy of the middle 80% of its filled states, over all its element's atoms, and its marks are the means around their 10% and 90% points. Its count includes its share of the bonds, so a formally empty shell has one too.", "What a shell has below the lowest energy that is counted, as in the 2s bands of N, O and F, is left out, so its count can be short.", "Energies are from the valence-band top, and states are counted down to −12 eV. A shell may have gaps between its marks, so its centre is a mean and needn't be a level. Weight in a distant band can pull a mark far out, and the centre too.", "The shares of the highest filled and the lowest empty state are means over any states that are degenerate with them. Those within 0.3 eV can differ, since a flatter band nearby can outweigh that state.", "The rest of the states lies in shells that aren't named, such as most elements' outer s, or in no orbital, as between the atoms. Most metals' empty p shells aren't projected on, so their neighbours' counts and shares take in part of that weight.", "These states are calculated without spin–orbit coupling, which would split Pt 5d.", "The remaining notes are on the crystal's structure and ground state.", "In our tests on compounds of Rh, Ir, Pd, Pt or Au with oxygen or a halogen, the gap in r²SCAN was typically 30 to 50% narrower than HSE06's, which may itself be too wide."], "structure": {"cell": {"a": 5.146, "b": 5.221, "c": 7.169, "alpha": 107.22, "beta": 108.12, "gamma": 98.71}, "sites": [["Pt", "1a", 0, 0, 0], ["Pt", "1b", 0, 0, 0.5], ["H", "2i", 0.334, 0.9571, 0.3127], ["P", "2i", 0.3276, 0.6646, 0.7554], ["O", "2i", 0.0924, 0.6656, 0.8434], ["O", "2i", 0.1238, 0.8933, 0.2541], ["O", "2i", 0.2755, 0.3703, 0.5992], ["O", "2i", 0.3339, 0.878, 0.6416], ["O", "2i", 0.3779, 0.2504, 0.069]], "relaxed_in": "r²SCAN", "starting_structure": "a guess, made by putting other elements into another crystal's structure, and relaxing or resizing it with learned potentials"}, "values": {"filled_shells": {"Pt 5d": {"electrons_per_atom": 7.6, "centre_eV": -3.77, "lower_mark_eV": -7.9, "upper_mark_eV": -0.6}, "H 1s": {"electrons_per_atom": 0.3, "centre_eV": -7.22, "lower_mark_eV": -8.5, "upper_mark_eV": -3.1}, "P 3p": {"electrons_per_atom": 1.0, "centre_eV": -5.99, "lower_mark_eV": -8.0, "upper_mark_eV": -2.4}, "O 2p": {"electrons_per_atom": 4.9, "centre_eV": -4.05, "lower_mark_eV": -8.0, "upper_mark_eV": -1.1}}, "shares_within_0.3_eV_of_the_valence_band_top_percent": {"O 2p": 62, "Pt 5d": 36, "the rest": 2}, "shares_within_0.3_eV_of_the_conduction_band_bottom_percent": {"Pt 5d": 52, "O 2p": 34, "P 3p": 1, "the rest": 12}, "shares_of_the_highest_filled_state_percent": {"O 2p": 65, "Pt 5d": 33, "the rest": 1}, "shares_of_the_lowest_empty_state_percent": {"Pt 5d": 54, "O 2p": 31, "P 3p": 2, "the rest": 13}}, "ground_state": {"method": "r²SCAN", "program": "our DFT code", "energy_above_hull_meV_per_atom": 0, "magnetic_order": "none"}, "run_times": {"this_property": ["Our DFT code, r²SCAN single point with density of states (16 atoms, 120 k-points, 1,296-point k-mesh for the density of states): 26 s on 16 vCPUs (AMD EPYC)."]}}